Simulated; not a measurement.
{"material": "Pnma SrH₂(001) on Cmcm CaPtO₃(010)", "family": "junctions of semiconductors and insulators", "design": {"substrate": "CaPtO3", "film": "SrH2", "fit": 1}, "method": "One abrupt interface between two stoichiometric slabs in vacuum, at 0 K, with the film strained to the substrate. Indices are on the axes of each space group's standard setting. Each crystal was relaxed beforehand in r²SCAN+rVV10 in VASP. The learned potential PET-MAD ranked its faces and endings, and with D3 chose the arrangement, and but for magnetic metals and some other magnets set the film's thinning and inner displacements and each slab's far face, which DFT holds as they are. r²SCAN+rVV10 in our DFT code (PAW, 480 eV, dipole correction) relaxed up to 6 Å on each side of the interface, and the same atoms of each slab alone, for up to three pairs of endings. The values are those of the pair with the highest work of separation less the cost of its two cuts, which is the potential's less what the bare slabs gain in DFT. Band edges are those of the unstrained bulk crystals in HSE06, plus any spin–orbit shift from r²SCAN in VASP, lined up by the atoms' potentials in each slab's middle, and followed to the interface along any field there.", "check_against_measurements": {"summary": "The valence offsets were compared with published measurements on 103 pairs, whatever face was measured, and the conduction offsets on 40, many of them derived from measured gaps. They were 0.91 and 0.93 eV off (root mean square). Half of the valence offsets were within 0.38 eV, but 19 missed by over 1 eV, and the worst by 3.9 eV. Sorted afterwards, those with a face that is said to be made neutral by a partly filled plane, or with a warning of a field, did no better than predicting no change, and those with a gap of over 6 eV were about 1.2 eV off. The work and the dipole are unchecked. About a fifth of the library was added after this comparison: most of its magnets, ordered alloys and semimetals, every crystal of over 24 atoms, and those with Pr, Nd or a noble gas.", "properties": {"valence offset": {"bar": "missed, with a mean error in a change of 0.92 eV, against a bar of 0.35 and 1.76 for predicting no change", "least_change_taken_as_resolved": "0.95 eV"}, "conduction offset": {"bar": "missed, with a mean error in a change of 0.70 eV, against a bar of 0.35 and 1.42 for predicting no change", "least_change_taken_as_resolved": "0.95 eV"}}}, "known_limit": "Our DFT code often warns that a k-mesh, which is shifted off Γ, lacks the crystal's symmetry. For 107 bulk crystals with that warning, the HSE06 gaps were within 0.1 eV of VASP's. Its effect on the slabs is untested.", "warnings": ["Nothing tests how far the two crystals would react in time, or whether this interface could be grown. Other faces, endings or oxygen contents can give very different values."], "caution": "Some of these results are doubtful; see the notes after them.", "substrate": {"formula": "CaPtO3", "space_group": "Cmcm", "lattice_lengths_A": [3.142, 9.849, 7.357], "face": "(010)", "cells_in_the_ending": 1, "outer_planes_before_relaxing": "O, Pt at 1.3 Å, O at 2.1 Å, O at 2.5 Å (the cut goes through a plane of O₂, and leaves it partly filled, with O)", "on_the_relaxed_bare_face": "each element's outermost atom lies at a depth of 0.0 Å for O, 1.2 Å for Pt and 3.6 Å for Ca", "hse06_gap_eV": 3.11, "r2scan_rvv10_gap_without_spin_orbit_coupling_eV": 1.64, "spin_orbit_coupling_included": true, "bare_ionisation_energy_eV": 9.01, "bare_electron_affinity_eV": 5.9}, "film": {"formula": "SrH2", "space_group": "Pnma", "lattice_lengths_A": [6.319, 3.831, 7.287], "face": "(001)", "cells_in_the_ending": 1, "outer_planes_before_relaxing": "H, Sr at 0.5 Å, H at 0.8 Å, H at 1.8 Å", "on_the_relaxed_bare_face": "each element's outermost atom lies at a depth of 0.0 Å for H and 0.4 Å for Sr", "note": "The lattice lengths are the unstrained crystal's, and the bare levels the strained film's.", "hse06_gap_eV": 4.21, "r2scan_rvv10_gap_without_spin_orbit_coupling_eV": 3.66, "spin_orbit_coupling_included": true, "bare_ionisation_energy_eV": 4.87, "bare_electron_affinity_eV": 0.66}, "fit": "2 cells of SrH₂(001) on 2 of CaPtO₃(010), with [100] along [100], in 46.2 Å² and 160 atoms; the film is strained by −0.5% and −4.0% in the plane and +1.7% along its normal", "values": {"valence_offset_eV": 1.67, "conduction_offset_eV": 2.77, "work_of_separation_J_per_m2": 2.61, "shortest_distance_across_A": 1.57, "interface_dipole_eV": -2.48, "alignment": "staggered (type II), with the lower conduction edge in CaPtO₃ and the higher valence edge in SrH₂"}, "standard_errors": {}, "definitions": {"valence_offset_eV": "The film's valence edge less the substrate's.", "conduction_offset_eV": "The film's conduction edge less the substrate's.", "work_of_separation_J_per_m2": "The energy to part the interface into two relaxed slabs, with the film still strained.", "shortest_distance_across_A": "The shortest distance between an atom of the substrate and one of the film.", "interface_dipole_eV": "How far joining raises the film's levels against the substrate's, from where a common vacuum level puts them."}, "search": ["the learned potential PET-MAD, with D3's dispersion, relaxed 30 placings of 3 pairs of endings, and has a work of separation of 0.90 J/m² for this one", "CaPtO₃ ends, before relaxing and in one cell of its face, in O, Pt at 1.3 Å, O at 2.1 Å, O at 2.5 Å (the cut goes through a plane of O₂, and leaves it partly filled, with O)", "SrH₂ ends, before relaxing and in one cell of its face, in H, Sr at 0.5 Å, H at 0.8 Å, H at 1.8 Å"], "other_endings": ["in the same DFT with CaPtO₃ ending in Ca, O₂ at 1.2 Å, O at 1.7 Å, Pt₂ at 2.5 Å (the cut goes through a plane of Ca₂, and leaves it partly filled, with Ca), which ranks 0.87 J/m² behind: valence offset −0.74 eV, conduction offset +0.36 eV, dipole +1.32 eV and work of separation 1.68 J/m², with a bare ionisation energy of 2.81 eV for CaPtO₃ and H–Ca nearest across (its joined cell's furthest atom, of Sr, moved 2.43 Å; less sure, for states deep in a bare slab's gap, a rearranged joined cell and the start of a reaction or of mixing)", "in the same DFT with CaPtO₃ ending in Ca, O₂ at 1.2 Å, O at 1.6 Å, Pt₂ at 2.5 Å (the cut goes through a plane of Ca₂, and leaves it partly filled, with Ca), which ranks 1.14 J/m² behind: valence offset −0.06 eV, conduction offset +1.04 eV, dipole +1.12 eV and work of separation 1.51 J/m², with a bare ionisation energy of 3.69 eV for CaPtO₃ and H–Ca nearest across (its joined cell's furthest atom, of Sr, moved 2.45 Å; less sure, for states deep in a bare slab's gap, a rearranged joined cell and the start of a reaction or of mixing)"], "bonding": "shortest distance across 1.57 Å (H–Pt, the film's atom first); contacts within 1.17 times their covalent radii and 0.7 Å of both atoms' shortest: H–Pt 4.3 per nm² at 1.57–1.60 Å, Sr–O 10.8 per nm² at 2.37–2.66 Å", "structure": {"cell_A": [[6.284, 0.0, 0.0], [0.0, 7.357, 0.0], [0.0, 0.0, 60.48]], "symbols": "O Pt O O Ca Ca O O O Pt Pt O O O Ca Ca O O O Pt Pt O O O Ca Ca O O O Pt Pt O O O Ca Ca O O O Pt Pt O O O Ca Ca O O Pt O O Pt O O Ca Ca O O O Pt Pt O O O Ca Ca O O O Pt Pt O O O Ca Ca O O O Pt Pt O O O Ca Ca O O O Pt Pt O O O Ca Ca O O Pt O H Sr H H Sr H H Sr H H Sr H H Sr H H Sr H H Sr H H Sr H H Sr H H Sr H H Sr H H Sr H H Sr H H Sr H H Sr H H Sr H H Sr H H Sr H H Sr H H Sr H", "substrate_atoms": 100, "positions_from_the_learned_potential_A": [[3.14, 3.96, 7.66], [1.57, 3.8, 8.81], [1.57, 5.51, 9.76], [0.0, 3.21, 10.09], [1.57, 2.01, 11.33], [0.0, 5.41, 11.29], [1.57, 7.07, 12.41], [1.57, 4.04, 12.52], [6.28, 1.84, 12.92], [0.0, 3.68, 13.77], [6.28, 0.0, 13.72], [0.0, 5.52, 14.55], [1.57, 0.35, 15.01], [1.57, 3.33, 15.01], [3.14, 1.84, 16.19], [1.57, 5.52, 16.21], [0.0, 7.01, 17.39], [0.0, 4.03, 17.39], [1.57, 1.84, 17.84], [1.57, 3.68, 18.66], [1.57, 0.0, 18.66], [1.57, 5.52, 19.48], [0.0, 0.35, 19.93], [0.0, 3.33, 19.93], [1.57, 1.84, 21.11], [0.0, 5.52, 21.13], [1.57, 7.01, 22.31], [1.57, 4.03, 22.31], [0.0, 1.84, 22.77], [0.0, 3.68, 23.58], [0.0, 0.0, 23.58], [0.0, 5.52, 24.4], [1.57, 0.35, 24.85], [1.57, 3.33, 24.85], [3.14, 1.84, 26.03], [1.57, 5.52, 26.06], [0.0, 7.01, 27.24], [0.0, 4.03, 27.24], [1.57, 1.84, 27.69], [1.57, 3.68, 28.52], [1.57, 0.01, 28.48], [1.56, 5.52, 29.31], [3.14, 0.36, 29.74], [3.14, 3.38, 29.84], [1.58, 1.75, 30.98], [6.27, 5.67, 30.88], [1.57, 6.87, 32.14], [3.19, 1.88, 32.52], [0.02, 0.07, 33.38], [1.57, 0.25, 34.55], [0.0, 3.96, 7.66], [4.71, 3.8, 8.81], [4.72, 5.51, 9.76], [3.14, 3.21, 10.09], [4.71, 2.01, 11.33], [3.14, 5.41, 11.29], [4.71, 7.07, 12.41], [4.71, 4.04, 12.52], [3.14, 1.84, 12.92], [3.14, 3.68, 13.77], [3.14, 0.0, 13.72], [3.14, 5.52, 14.55], [4.71, 0.35, 15.01], [4.71, 3.33, 15.01], [6.28, 1.84, 16.19], [4.71, 5.52, 16.21], [3.14, 7.01, 17.39], [3.14, 4.03, 17.39], [4.71, 1.84, 17.84], [4.71, 3.68, 18.66], [4.71, 0.0, 18.66], [4.71, 5.52, 19.48], [3.14, 0.35, 19.93], [3.14, 3.33, 19.93], [4.71, 1.84, 21.11], [3.14, 5.52, 21.13], [4.71, 7.01, 22.31], [4.71, 4.03, 22.31], [3.14, 1.84, 22.77], [3.14, 3.68, 23.58], [3.14, 0.0, 23.58], [3.14, 5.52, 24.4], [4.71, 0.35, 24.85], [4.71, 3.33, 24.85], [6.28, 1.84, 26.03], [4.71, 5.52, 26.06], [3.14, 7.01, 27.24], [3.14, 4.03, 27.24], [4.71, 1.84, 27.69], [4.71, 3.68, 28.52], [4.71, 0.01, 28.48], [4.71, 5.52, 29.31], [0.0, 0.36, 29.74], [0.0, 3.38, 29.84], [4.72, 1.73, 30.94], [3.14, 5.66, 30.87], [4.71, 6.85, 32.14], [6.26, 1.86, 32.51], [3.11, 0.07, 33.37], [4.72, 0.36, 34.55], [2.59, 6.05, 52.82], [1.19, 0.54, 52.47], [5.1, 0.54, 52.36], [0.47, 6.06, 51.17], [4.36, 6.06, 50.97], [2.54, 0.54, 50.41], [5.71, 0.54, 49.35], [1.24, 6.06, 48.92], [3.66, 6.06, 48.6], [1.85, 0.55, 47.56], [4.27, 0.54, 47.21], [6.09, 6.06, 46.79], [2.95, 6.06, 45.68], [1.13, 0.54, 45.26], [4.99, 0.55, 44.91], [0.52, 6.06, 43.86], [4.39, 6.07, 43.51], [2.57, 0.55, 43.08], [5.71, 0.55, 41.98], [1.25, 6.07, 41.56], [3.66, 6.07, 41.21], [1.84, 0.55, 40.22], [4.24, 0.57, 39.76], [6.06, 6.07, 39.47], [2.98, 6.0, 38.51], [1.14, 0.56, 37.82], [5.13, 0.62, 37.62], [0.43, 6.02, 36.59], [4.36, 6.1, 36.39], [3.06, 0.57, 36.67], [2.59, 2.37, 52.82], [1.19, 4.22, 52.47], [5.1, 4.22, 52.36], [0.47, 2.38, 51.17], [4.36, 2.38, 50.97], [2.54, 4.22, 50.41], [5.71, 4.22, 49.35], [1.24, 2.39, 48.92], [3.66, 2.38, 48.6], [1.85, 4.23, 47.56], [4.27, 4.22, 47.21], [6.09, 2.38, 46.79], [2.95, 2.38, 45.68], [1.13, 4.22, 45.26], [4.99, 4.23, 44.91], [0.52, 2.38, 43.86], [4.39, 2.39, 43.51], [2.57, 4.23, 43.08], [5.71, 4.23, 41.98], [1.25, 2.39, 41.56], [3.66, 2.39, 41.21], [1.85, 4.23, 40.23], [4.28, 4.21, 39.8], [6.1, 2.39, 39.53], [2.96, 2.44, 38.48], [1.18, 4.19, 37.81], [5.07, 4.14, 37.57], [0.44, 2.4, 36.51], [4.36, 2.33, 36.05], [2.95, 4.26, 35.93]], "relaxed_positions_A": [[3.14, 3.96, 7.66], [1.57, 3.8, 8.81], [1.57, 5.51, 9.76], [0.0, 3.21, 10.09], [1.57, 2.01, 11.33], [0.0, 5.41, 11.29], [1.57, 7.07, 12.41], [1.57, 4.04, 12.52], [6.28, 1.84, 12.92], [0.0, 3.68, 13.77], [6.28, 0.0, 13.72], [0.0, 5.52, 14.55], [1.57, 0.35, 15.01], [1.57, 3.33, 15.01], [3.14, 1.84, 16.19], [1.57, 5.52, 16.21], [0.0, 7.01, 17.39], [0.0, 4.03, 17.39], [1.57, 1.84, 17.84], [1.57, 3.68, 18.66], [1.57, 0.0, 18.66], [1.57, 5.52, 19.48], [0.0, 0.35, 19.93], [0.0, 3.33, 19.93], [1.57, 1.84, 21.11], [0.0, 5.52, 21.13], [1.57, 7.01, 22.31], [1.57, 4.03, 22.31], [0.0, 1.84, 22.77], [0.0, 3.68, 23.58], [0.0, 0.0, 23.58], [0.0, 5.52, 24.4], [1.57, 0.35, 24.85], [1.57, 3.33, 24.85], [3.14, 1.84, 26.03], [1.57, 5.52, 26.06], [0.0, 7.01, 27.24], [0.0, 4.03, 27.24], [1.57, 1.84, 27.69], [1.57, 3.67, 28.52], [1.57, 0.02, 28.49], [1.58, 5.52, 29.29], [3.14, 0.37, 29.73], [3.14, 3.37, 29.83], [1.57, 1.78, 31.22], [6.31, 5.61, 30.88], [1.61, 6.88, 32.03], [3.23, 1.91, 32.65], [0.06, -0.11, 33.34], [1.65, 0.26, 34.56], [0.0, 3.96, 7.66], [4.71, 3.8, 8.81], [4.72, 5.51, 9.76], [3.14, 3.21, 10.09], [4.71, 2.01, 11.33], [3.14, 5.41, 11.29], [4.71, 7.07, 12.41], [4.71, 4.04, 12.52], [3.14, 1.84, 12.92], [3.14, 3.68, 13.77], [3.14, 0.0, 13.72], [3.14, 5.52, 14.55], [4.71, 0.35, 15.01], [4.71, 3.33, 15.01], [6.28, 1.84, 16.19], [4.71, 5.52, 16.21], [3.14, 7.01, 17.39], [3.14, 4.03, 17.39], [4.71, 1.84, 17.84], [4.71, 3.68, 18.66], [4.71, 0.0, 18.66], [4.71, 5.52, 19.48], [3.14, 0.35, 19.93], [3.14, 3.33, 19.93], [4.71, 1.84, 21.11], [3.14, 5.52, 21.13], [4.71, 7.01, 22.31], [4.71, 4.03, 22.31], [3.14, 1.84, 22.77], [3.14, 3.68, 23.58], [3.14, 0.0, 23.58], [3.14, 5.52, 24.4], [4.71, 0.35, 24.85], [4.71, 3.33, 24.85], [6.28, 1.84, 26.03], [4.71, 5.52, 26.06], [3.14, 7.01, 27.24], [3.14, 4.03, 27.24], [4.71, 1.84, 27.69], [4.72, 3.68, 28.52], [4.72, 0.01, 28.49], [4.74, 5.52, 29.29], [0.01, 0.36, 29.74], [0.0, 3.36, 29.82], [4.73, 1.71, 31.03], [3.16, 5.63, 30.86], [4.76, 6.84, 32.02], [6.2, 1.98, 32.64], [3.18, -0.11, 33.31], [4.77, 0.27, 34.51], [1.82, 6.21, 52.5], [0.42, 0.7, 52.15], [4.33, 0.7, 52.04], [-0.3, 6.22, 50.85], [3.58, 6.22, 50.65], [1.77, 0.7, 50.09], [4.93, 0.71, 49.03], [0.47, 6.22, 48.6], [2.89, 6.22, 48.28], [1.08, 0.71, 47.24], [3.5, 0.71, 46.89], [5.32, 6.22, 46.47], [2.17, 6.22, 45.36], [0.35, 0.71, 44.94], [4.22, 0.71, 44.59], [-0.25, 6.22, 43.54], [3.62, 6.23, 43.19], [1.79, 0.71, 42.76], [4.94, 0.71, 41.66], [0.47, 6.23, 41.24], [2.89, 6.23, 40.89], [1.03, 0.64, 39.68], [3.54, 0.76, 39.5], [5.06, 6.11, 38.8], [2.24, 6.05, 37.99], [1.0, 0.82, 37.07], [6.21, -1.18, 36.35], [0.11, 5.77, 33.83], [3.88, 6.22, 36.22], [3.52, 0.99, 37.03], [1.82, 2.54, 52.5], [0.42, 4.38, 52.15], [4.33, 4.38, 52.04], [-0.3, 2.54, 50.85], [3.58, 2.54, 50.65], [1.77, 4.38, 50.09], [4.93, 4.38, 49.03], [0.47, 2.55, 48.6], [2.89, 2.55, 48.28], [1.08, 4.39, 47.24], [3.5, 4.38, 46.89], [5.32, 2.54, 46.47], [2.17, 2.54, 45.36], [0.35, 4.38, 44.94], [4.22, 4.39, 44.59], [-0.25, 2.55, 43.54], [3.62, 2.55, 43.19], [1.79, 4.39, 42.76], [4.94, 4.39, 41.66], [0.47, 2.55, 41.24], [2.89, 2.55, 40.89], [1.05, 4.43, 39.94], [3.44, 4.34, 39.52], [5.28, 2.64, 39.15], [2.03, 2.67, 38.38], [0.32, 4.32, 37.72], [4.29, 3.99, 36.69], [0.38, 2.78, 35.9], [4.69, 2.65, 34.53], [3.15, 5.71, 33.73]], "largest_force_eV_per_A": 0.029}, "notes_on_the_results": {"warnings": ["Alone, the slab of CaPtO₃ has states deep in its gap, as a face that isn't fully reconstructed does. Its bare levels, the dipole and the work may therefore be far from a real surface's, and so may the line-up where the crystals hardly bond.", "The joined cell has rearranged, moving an atom of H in SrH₂ by 2.9 Å, and another search could end elsewhere.", "The crystals have begun to react or mix, and the values include that. These atoms have lost at least half of their shortest bonds to their own crystal, and are bonded to the other: 2 H of SrH₂ (from Sr to Pt) and 1 Sr of SrH₂ (from H to O)."]}, "run_times": ["structure search with the learned potential PET-MAD and D3 (160 atoms): 467 s on 16 vCPUs (AMD EPYC).", "r²SCAN+rVV10 potentials and edges of a bulk crystal in our DFT code, 2 runs (10 to 12 atoms): 5 to 6 s each on 16 vCPUs (AMD EPYC, Intel Xeon).", "HSE06 band edges of a bulk crystal in our DFT code, 2 runs (10 to 12 atoms): 5 to 6 s each on 16 vCPUs (AMD EPYC).", "r²SCAN+rVV10 relaxation of a slab in our DFT code, 8 runs (60 to 160 atoms): 44 to 1,870 s each on 16 vCPUs (AMD EPYC).", "r²SCAN+rVV10 single point of a slab in our DFT code, 7 runs (60 to 160 atoms): 50 to 262 s each on 16 vCPUs (AMD EPYC, Intel Xeon)."]}